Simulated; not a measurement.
{"formula": "Nb12NiIn3", "space_group": "Pmmm", "property": "Bader charges", "method": {"name": "r²SCAN, with Bader's analysis of the density", "program": "our DFT code", "known_error": "In our tests on over 100 crystals, our DFT code's and VASP's mean charges of an element differed by 0.01 e in the median, and by about 0.3 e at most, in perchlorates, where our DFT code's match a calculation with all the electrons."}, "notes": ["Sites are numbered by element in the order of the structure's list, and are given only where an element's atoms differ by 0.05 e or more.", "A Bader charge is not an oxidation state: in a salt it's usually smaller, and in an alloy it also counts how the atoms share the space.", "Our own script averages the atoms' charges, and gives any maximum of the density on a bond between two like atoms of a non-metal or metalloid to those atoms.", "Electrons between the atoms, as in an electride, count as an atom's unless the density has a maximum there."], "caution": "The crystal's structure or ground state is in some doubt; see the notes after the results.", "structure": {"cell": {"a": 5.241, "b": 5.241, "c": 10.546}, "sites": [["Nb", "2m", 0, 0.26, 0], ["Nb", "2n", 0, 0.2431, 0.5], ["Nb", "2s", 0.5, 0, 0.1157], ["Nb", "2s", 0.5, 0, 0.3696], ["Nb", "4x", 0.2562, 0.5, 0.2389], ["Ni", "1f", 0.5, 0.5, 0], ["In", "1h", 0.5, 0.5, 0.5], ["In", "2q", 0, 0, 0.2499]], "relaxed_in": "r²SCAN", "starting_structure": "a guess, made by putting other elements into a known structure and scaling its cell"}, "values": {"mean_charges_e": {"Nb": 0.29, "Ni": -1.04, "In": -0.81}, "charges_of_unlike_sites_e": {"Nb1": 0.3, "Nb2": 0.27, "Nb3": 0.27, "Nb4": 0.33, "Nb5": 0.29}, "mean_basin_volumes_Å3": {"Nb": 17.6, "Ni": 16.6, "In": 20.6}}, "ground_state": {"method": "r²SCAN", "program": "our DFT code", "energy_above_hull_meV_per_atom": 55, "magnetic_order": "antiferromagnetic", "kind_of_order_is_decided_in_this_method": false}, "notes_on_the_results": {"notes": ["The remaining notes are on the crystal's structure and ground state.", "The magnetic order is undecided, since the lowest states are too close to rank with confidence. DFT often gives a metal weak moments that the real one lacks, so this one's may not be real."]}, "run_times": {"this_property": ["Our DFT code, r²SCAN single point with Bader charges (32 atoms, 160 k-points, spin-polarised): 2.2 min on 16 vCPUs (AMD EPYC)."]}}